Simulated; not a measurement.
{"formula": "Cs6TlTe4", "space_group": "P6_3mc", "property": "orbital make-up of the electronic states", "method": {"name": "r²SCAN+rVV10, with Löwdin's projections of the states", "program": "our DFT code", "known_error": "In our tests on 61 crystals, our DFT code and VASP agreed within 0.05 eV on a centre and 1 point on a share nine times in ten, but another choice of orbitals often changes a share by 10 to 60% of itself, and typically moves a centre by 0.1 eV, or by 0.3 for an early metal's d and 0.7 for a metal's p."}, "notes": ["Our DFT code projects the states on free atoms' orbitals, made orthogonal by Löwdin's method, and our own script averages over energy, so counts and shares are approximate.", "A shell's centre is the mean energy of the middle 80% of its filled states, over all its element's atoms, and its marks are the means around their 10% and 90% points. Its count includes its share of the bonds, so a formally empty shell has one too.", "Energies are from the valence-band top, and states are counted down to −17 eV. A shell may have gaps between its marks, so its centre is a mean and needn't be a level. Weight in a distant band can pull a mark far out, and the centre too.", "The shares of the highest filled and the lowest empty state are means over any states that are degenerate with them. Those within 0.3 eV can differ, since a flatter band nearby can outweigh that state.", "The rest of the states lies in shells that aren't named, such as most elements' outer s, or in no orbital, as between the atoms. Most metals' empty p shells aren't projected on, so their neighbours' counts and shares take in part of that weight.", "The empty d shell of Cs isn't projected on, so the other atoms' shares take in part of that weight.", "These states are calculated without spin–orbit coupling, which would split Cs 5p, Te 5p and Tl 6p.", "The remaining notes are on the crystal's structure and ground state.", "r²SCAN+rVV10 can choose the wrong magnetic order, or give one to a crystal that really has none."], "caution": "The crystal's structure or ground state is in some doubt; see the notes after the results.", "structure": {"cell": {"a": 12.342, "c": 8.128}, "sites": [["Cs", "6c", 0.1526, 0.8474, 0], ["Cs", "6c", 0.4864, 0.5136, 0.2625], ["Tl", "2b", "1/3", "2/3", 0.6143], ["Te", "2b", "1/3", "2/3", -0.0086], ["Te", "6c", 0.1904, 0.8096, 0.5255]], "relaxed_in": "r²SCAN+rVV10", "starting_structure": "a guess, made by putting other elements into another crystal's structure, and relaxing or resizing it with learned potentials"}, "values": {"filled_shells": {"Cs 5p": {"electrons_per_atom": 6.0, "centre_eV": -9.48, "lower_mark_eV": -10.1, "upper_mark_eV": -9.1}, "Tl 6s": {"electrons_per_atom": 1.7, "centre_eV": -5.47, "lower_mark_eV": -8.0, "upper_mark_eV": -1.4}, "Tl 6p": {"electrons_per_atom": 1.5, "centre_eV": null, "lower_mark_eV": null, "upper_mark_eV": -1.7}, "Te 5s": {"electrons_per_atom": 1.8, "centre_eV": -10.13, "lower_mark_eV": -11.0, "upper_mark_eV": -8.8}, "Te 5p": {"electrons_per_atom": 5.1, "centre_eV": -1.52, "lower_mark_eV": -2.6, "upper_mark_eV": -1.1}}, "shares_within_0.3_eV_of_the_valence_band_top_percent": {"Te 5p": 63, "Tl 6s": 22, "Te 5s": 1, "Tl 6p": 1, "the rest": 12}, "shares_within_0.3_eV_of_the_conduction_band_bottom_percent": {"Te 5p": 62, "Tl 6s": 23, "Te 5s": 1, "Tl 6p": 1, "the rest": 13}, "shares_of_the_highest_filled_state_percent": {"Te 5p": 67, "Tl 6s": 22, "Tl 6p": 1, "Te 5s": 1, "the rest": 9}, "shares_of_the_lowest_empty_state_percent": {"Te 5p": 59, "Tl 6s": 20, "Te 5s": 3, "Tl 6p": 1, "the rest": 17}}, "ground_state": {"method": "r²SCAN+rVV10", "program": "our DFT code", "energy_above_hull_meV_per_atom": 11, "magnetic_order": "antiferromagnetic"}, "notes_on_the_results": {"notes": ["Part of Tl 6p lies far down, among the s bands, which pull its lower mark down to −10.5 eV, and can pull its centre too, which comes out at −3.65 eV, so neither is given as a value.", "The highest energy at which Cs 5p holds most of the states is −8.97 eV, and the next band begins 3.10 eV above that.", "The remaining notes are on the crystal's structure and ground state.", "The crystal's relaxation moved far from the starting structure.", "Each spin is spread over several atoms or lies between them. The spin density's absolute value adds up to 1.13 μB per formula unit, and the moments within atomic spheres, without their signs, to 0.59. The state that counts as parallel spins has a net moment of 1.00 μB per formula unit.", "The ground state's band edges weren't searched for again with spin–orbit coupling, so its gap with that may be too wide.", "In r²SCAN+rVV10, a gap as narrow as this crystal's is often half the real one, or less."]}, "run_times": {"this_property": ["Our DFT code, r²SCAN+rVV10 single point with density of states (44 atoms, 36 k-points, 105-point k-mesh for the density of states, spin-polarised): 34 min on 16 vCPUs (Intel Xeon)."]}}